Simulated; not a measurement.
{"property": "how strain changes a point defect's energies", "host": "4H-SiC", "formula": "SiC", "defect": "an interstitial B", "symbol": "B_i", "method": "Plane-wave PAW DFT, in a supercell of 400 sites with one k-point at Γ, Gaussian smearing of 0.01 eV and no symmetry, at 0 K and without vibrations, dispersion or spin–orbit coupling. Each charge starts from its own lowest site, structure and spin, which a search of many sites, rebonded shapes and random moves had found in r²SCAN and HSE06, without strain. HSE06 relaxed the atoms to 0.005 eV/Å without strain, and to 0.01 at each strain of the series. DD-r²SCAN and r²SCAN each moved the atoms again, without strain. Each method has its own lattice and elastic constants, and its cutoff's middle is 390 eV in HSE06, 450 eV in DD-r²SCAN and 450 eV in r²SCAN. DD-r²SCAN is a dielectric-dependent global hybrid on r²SCAN, whose 15.1% of exact exchange is the inverse of r²SCAN's optical permittivity. G₀W₀ gives only the slope of the host's gap, on r²SCAN's orbitals and lattice and among 6×6×2 k-points. Each relaxed cell was searched for lower electronic states, with an open shell's net spin held. A strained one starts from the unstrained structure and magnetic order, so another form may come lower under strain. Dipoles come from the stress less the perfect supercell's, averaged over the defect's own symmetry. Charged formation energies have Kumagai and Oba's correction, with r²SCAN's static permittivity and its slope in the strain. Their dipoles take the band edge's own slope, in place of the program's estimated offset.", "known_error": "Against measurements, and as a share of their mean size, HSE06 missed the volumes of 12 dopants in Si, Ge, GaAs and diamond by 20% on average, the pressure shifts of 16 levels in Si, Ge, GaAs and InP by 19%, and the traceless dipoles of 6 defects in Si and diamond by 26%, with every clear sign right. Most of those levels' shifts are largely the band's own. No other host was checked, and so no oxide or nitride.", "definitions": "Strain and stress are positive in tension. The conventional cell's a lies along x and its b in the plane of x and y, and tensors are listed as xx, yy, zz, yz, xz and xy. The elastic dipole is minus the formation energy's slope in the strain, with the atoms' chemical potentials fixed. The relaxation volume is that energy's slope in the pressure, where 1 Å³ is 6.24 meV/GPa. It's the crystal's change of volume at a fixed number of sites. An atom's listed neighbours are only its nearest, and may leave out bonds that are over about a tenth longer. A charged defect's values depend on where its electrons go, and have the Fermi level tied to the valence band's top unless they name the conduction band. Where a strain splits either edge, dipoles and slopes take its mean, while the series takes the highest valence state and the lowest conduction one. Under biaxial strain the crystal is a film on the named plane with a free face, and under uniaxial stress a bar along the named direction with free sides, both by linear elasticity. The values hold only for the printed form and its copies under the host's symmetry. Any form on an unlike site or along an unlike bond (basal instead of along c, or the reverse) wasn't strained, though it can lie close in energy and have slopes of the other sign.", "notes": ["By the search it can also take the charge -1, at which it wasn't strained."], "host_crystal": {"space_group": "P6_3mc", "a_b_c_Å": {"HSE06": [3.073, 3.073, 10.056], "DD-r²SCAN": [3.069, 3.069, 10.048], "r²SCAN": [3.078, 3.078, 10.077]}, "volume_per_atom_Å3": {"HSE06": 10.28, "DD-r²SCAN": 10.25, "r²SCAN": 10.33}, "bulk_modulus_GPa": {"HSE06": 233, "DD-r²SCAN": 235, "r²SCAN": 227}, "elastic_constants_in_HSE06_GPa": {"C11": 528, "C12": 115, "C13": 58, "C33": 577, "C44": 171, "C66": 207}, "band_gap_eV": {"HSE06": 3.15, "DD-r²SCAN": 3.51, "r²SCAN": 2.61}, "gap_under_pressure_meV_per_GPa": {"HSE06": 2.4, "DD-r²SCAN": 3.0, "r²SCAN": 2.2, "G₀W₀": 4.4}, "dipole_to_add_per_unit_charge_for_the_conduction_band_in_HSE06_eV": [-2.6, -2.6, 6.7, 0.0, 0.0, 0.0]}, "states": [{"charge": 3, "net_spin_μB": 0, "structure_in_HSE06": {"point_group_within_0.1_Å": "3m", "in_words": "One B lies between the sites, with 4 C at 1.73 to 1.74 Å.", "nearest_atoms_Å": ["B 0.00 0.00 0.00", "C 0.00 -1.64 0.57", "C 1.42 0.82 0.57", "C 0.00 0.00 -1.73", "C -1.42 0.82 0.57"]}, "Bader_charges_and_volumes_in_HSE06": "B +1.76 e and 2.7 Å³; the perfect host's C -2.87 e and 16.3 Å³; the perfect host's Si +2.87 e and 4.3 Å³", "elastic_dipole_eV": {"HSE06": [6.7, 6.7, -6.9, 0.0, 0.0, 0.0], "DD-r²SCAN": [6.9, 6.9, -6.9, 0.0, 0.0, 0.0], "r²SCAN": [7.5, 7.5, -6.3, 0.0, 0.0, 0.0]}, "relaxation_volume_Å3": {"HSE06": 1.4, "DD-r²SCAN": 1.5, "r²SCAN": 2.0}, "relaxation_volume_with_the_Fermi_level_at_the_conduction_band_Å3": {"HSE06": 2.6, "DD-r²SCAN": 3.0, "r²SCAN": 3.1}, "slopes_of_the_formation_energy": {"meV_per_%_of_biaxial_strain": {"(0 0 1)": {"HSE06": -147, "DD-r²SCAN": -150, "r²SCAN": -161}}, "meV_per_%_of_strain_under_uniaxial_stress": {"[1 0 0]": {"HSE06": -58, "DD-r²SCAN": -60, "r²SCAN": -64}}}}, {"charge": 2, "net_spin_μB": 1, "structure_in_HSE06": {"point_group_within_0.04_Å": "3m", "in_words": "One B lies between the sites, with 3 C at 1.66 Å. The largest moments, in μB, are 0.28 on B.", "nearest_atoms_Å": ["B 0.00 0.00 0.00", "C 0.00 -1.65 0.23", "C -1.43 0.82 0.23", "C 1.43 0.82 0.23"]}, "Bader_charges_and_volumes_in_HSE06": "B +1.35 e and 4.0 Å³", "elastic_dipole_eV": {"HSE06": [3.1, 3.1, 5.2, 0.0, 0.0, 0.0], "DD-r²SCAN": [3.3, 3.3, 5.3, 0.0, 0.0, 0.0], "r²SCAN": [3.9, 3.9, 5.4, 0.0, 0.0, 0.0]}, "relaxation_volume_Å3": {"HSE06": 2.6, "DD-r²SCAN": 2.7, "r²SCAN": 3.1}, "relaxation_volume_with_the_Fermi_level_at_the_conduction_band_Å3": {"HSE06": 3.4, "DD-r²SCAN": 3.7, "r²SCAN": 3.8}, "slopes_of_the_formation_energy": {"meV_per_%_of_biaxial_strain": {"(0 0 1)": {"HSE06": -52, "DD-r²SCAN": -57, "r²SCAN": -68}}, "meV_per_%_of_strain_under_uniaxial_stress": {"[1 0 0]": {"HSE06": -21, "DD-r²SCAN": -23, "r²SCAN": -27}}}}, {"charge": 1, "net_spin_μB": 0, "structure_in_HSE06": {"point_group_within_0.1_Å": "3m", "in_words": "One B lies between the sites, with 3 C at 1.73 Å.", "nearest_atoms_Å": ["B 0.00 0.00 0.00", "C 0.00 -1.68 0.42", "C -1.46 0.84 0.42", "C 1.45 0.84 0.42"]}, "Bader_charges_and_volumes_in_HSE06": "B +0.75 e and 5.2 Å³", "elastic_dipole_eV": {"HSE06": [0.8, 0.8, 9.2, 0.0, 0.0, 0.0], "DD-r²SCAN": [0.9, 0.9, 9.5, 0.0, 0.0, 0.0], "r²SCAN": [1.5, 1.5, 9.3, 0.0, 0.0, 0.0]}, "relaxation_volume_Å3": {"HSE06": 2.5, "DD-r²SCAN": 2.6, "r²SCAN": 2.9}, "relaxation_volume_with_the_Fermi_level_at_the_conduction_band_Å3": {"HSE06": 2.9, "DD-r²SCAN": 3.1, "r²SCAN": 3.3}, "slopes_of_the_formation_energy": {"meV_per_%_of_biaxial_strain": {"(0 0 1)": {"HSE06": 2, "DD-r²SCAN": -2, "r²SCAN": -14}}, "meV_per_%_of_strain_under_uniaxial_stress": {"[1 0 0]": {"HSE06": 1, "DD-r²SCAN": -1, "r²SCAN": -6}}}}], "levels": [{"transition": "(+3/+2)", "above_the_valence_band_eV": {"HSE06": 1.01, "DD-r²SCAN": 1.06, "r²SCAN": 0.53}, "growth_of_its_distance_from_the_valence_band_meV_per_GPa": {"HSE06": 7, "DD-r²SCAN": 7, "r²SCAN": 7}, "growth_of_its_distance_from_the_conduction_band_meV_per_GPa": {"HSE06": -5, "DD-r²SCAN": -4, "r²SCAN": -4}}, {"transition": "(+2/+1)", "above_the_valence_band_eV": {"HSE06": 1.44, "DD-r²SCAN": 1.62, "r²SCAN": 1.07}, "growth_of_its_distance_from_the_valence_band_meV_per_GPa": {"HSE06": -1, "DD-r²SCAN": -1, "r²SCAN": -1}, "growth_of_its_distance_from_the_conduction_band_meV_per_GPa": {"HSE06": 3, "DD-r²SCAN": 4, "r²SCAN": 3}}], "agreement_of_the_methods": "Each of the defect's volumes and slopes has 3 methods. Of the 13 that aren't close to zero, they differ on the sign of 1 (the biaxial slope for the charge +1 on (0 0 1)), and their range is a median 14% of the largest size. They agree on the order of the charges' volumes.", "series_in_HSE06": {"hydrostatic_pressure": {"volume_change_%": [-1.5, 0.0, 1.5], "pressure_GPa": [3.6, 0.0, -3.38], "band_gap_eV": [3.154, 3.146, 3.137], "charge_+3": {"change_in_formation_energy_meV": [33, 0, -34], "the_same_at_the_conduction_band_meV": [57, 0, -60], "mean_distance_from_B_to_its_4_nearest_C_Å": [1.728, 1.735, 1.74]}, "charge_+2": {"change_in_formation_energy_meV": [58, 0, -57], "the_same_at_the_conduction_band_meV": [75, 0, -75], "mean_distance_from_B_to_its_3_nearest_C_Å": [1.657, 1.663, 1.668]}, "charge_+1": {"change_in_formation_energy_meV": [55, 0, -54], "the_same_at_the_conduction_band_meV": [63, 0, -63], "mean_distance_from_B_to_its_3_nearest_C_Å": [1.723, 1.73, 1.738]}, "(+3/+2)_above_the_valence_band_eV": [1.034, 1.008, 0.985], "(+2/+1)_above_the_valence_band_eV": [1.434, 1.437, 1.44]}, "biaxial_strain_on_(0 0 1)": {"strain_%": [-2.0, -1.0, 0.0, 1.0, 2.0], "stress_GPa": [-13.71, -6.58, 0.0, 6.06, 11.62], "volume_change_per_unit_strain": 1.8, "band_gap_eV": [2.986, 3.073, 3.146, 3.145, 3.042], "rise_of_the_valence_top_beyond_its_mean_slope_meV": [14, 3, 0, 62, 158], "charge_+3": {"change_in_formation_energy_meV": [338, 159, 0, 36, 169], "the_same_at_the_conduction_band_meV": [-141, -60, 0, 33, -143], "mean_distance_from_B_to_its_4_nearest_C_Å": [1.72, 1.727, 1.735, 1.742, 1.748]}, "charge_+2": {"change_in_formation_energy_meV": [123, 57, 0, 67, 194], "the_same_at_the_conduction_band_meV": [-197, -89, 0, 65, -14], "mean_distance_from_B_to_its_3_nearest_C_Å": [1.642, 1.652, 1.663, 1.673, 1.682]}, "charge_+1": {"change_in_formation_energy_meV": [-17, -5, 0, 56, 129], "the_same_at_the_conduction_band_meV": [-177, -78, 0, 55, 25], "mean_distance_from_B_to_its_3_nearest_C_Å": [1.703, 1.717, 1.73, 1.743, 1.756]}, "(+3/+2)_above_the_valence_band_eV": [0.793, 0.907, 1.008, 1.04, 1.033], "(+2/+1)_above_the_valence_band_eV": [1.297, 1.375, 1.437, 1.425, 1.373]}, "uniaxial_stress_along_[1 0 0]": {"strain_%": [-1.0, 0.0, 1.0], "stress_GPa": [-5.12, 0.0, 4.87], "volume_change_per_unit_strain": 0.71, "band_gap_eV": [3.04, 3.146, 3.068], "rise_of_the_valence_top_beyond_its_mean_slope_meV": [55, 0, 50], "charge_+3": {"change_in_formation_energy_meV": [222, 0, 88], "the_same_at_the_conduction_band_meV": [-96, 0, -146], "mean_distance_from_B_to_its_4_nearest_C_Å": [1.732, 1.735, 1.737]}, "charge_+2": {"change_in_formation_energy_meV": [129, 0, 76], "the_same_at_the_conduction_band_meV": [-83, 0, -80], "mean_distance_from_B_to_its_3_nearest_C_Å": [1.659, 1.663, 1.667]}, "charge_+1": {"change_in_formation_energy_meV": [51, 0, 46], "the_same_at_the_conduction_band_meV": [-55, 0, -32], "mean_distance_from_B_to_its_3_nearest_C_Å": [1.725, 1.73, 1.736]}, "(+3/+2)_above_the_valence_band_eV": [0.915, 1.008, 0.996], "(+2/+1)_above_the_valence_band_eV": [1.359, 1.437, 1.408]}}, "run_times": ["HSE06 relaxation and search for lower states of the perfect supercell, in the DFT code (400 atoms): 36 s on one H200.", "HSE06 relaxation and search for lower states, in the DFT code (401 atoms): 32 s on one H100.", "HSE06 relaxations and searches for lower states under strain of the perfect supercell, in the DFT code, 3 runs (400 atoms): 63 to 113 s each on one H200.", "HSE06 relaxations and searches for lower states under strain, in the DFT code, 2 runs (401 atoms): 175 to 201 s each on one H200.", "HSE06 relaxation and search for lower states, in the DFT code, 2 runs (401 atoms): 29 to 34 s each on one H200.", "HSE06 relaxations and searches for lower states under strain, in the DFT code (401 atoms): 215 s on one H100.", "DD-r²SCAN relaxation and search for lower states of the perfect supercell, in the DFT code (400 atoms): 45 s on one H100.", "DD-r²SCAN relaxation and search for lower states, in the DFT code, 3 runs (401 atoms): 41 to 49 s each on one H100.", "r²SCAN relaxation and search for lower states of the perfect supercell, in the DFT code (400 atoms): 122 s on 16 vCPUs (AMD EPYC).", "r²SCAN relaxation and search for lower states, in the DFT code, 3 runs (401 atoms): 92 to 220 s each on 16 vCPUs (AMD EPYC)."]}